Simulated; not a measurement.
{"property": "nucleation of a metal on a surface: a small cluster, flat against heaped", "metal": "Nb", "atoms": 2, "substrate": "Ag(111)", "series": ["Nb clusters on Ag(111), by the number of atoms", "Clusters of 2 atoms on Ag(111), by the metal", "Clusters of 2 Nb atoms, by the substrate"], "slab": "The slab was cut from the bulk crystal, and its lowest 32 atoms are held. Its cell has 64 atoms.", "method": "Plane-wave PAW DFT, with a dipole correction, a 3×3 k-mesh and 0.15 eV of Gaussian smearing, from which the energies are extrapolated to none. r²SCAN+rVV10 (cutoff 450 eV) chose the structures. RPBE (420 eV) and PBEsol (420 eV) relaxed those again wherever they give a value, with no wider search. Each of these has its own lattice constant. In the DFT code each final energy had a search for lower electronic states with collinear spins, which doesn't try every magnetic order. There is no spin–orbit, zero-point or thermal term, and no vibrations were calculated. The free atom is in each method's lowest state, which needn't be the real atom's.", "search": "The learned potentials PET-MAD-S v1.6.0 and PET-OMat-S v1.0.0 (with D3) relaxed 200 random, grown and altered starts, and any that split or came within 4.3 Å of its periodic image was dropped. r²SCAN+rVV10 at 450 eV on a 2×2 k-mesh shifted off Γ began to relax 6 of their low structures, and went on with 5, of which 1 had the full settings. A potential also chose some of the relaxations' steps, but every structure here ends on DFT's own forces (at most 0.06 eV/Å, or 0.08 in the other relaxed methods).", "definitions": "A cluster is heaped if an atom sits on top of others, or stands over 1.2 Å above one and clearly further from the slab, so an upright one counts. Any other is called flat, and can be tilted, puckered or even three-dimensional. Either may be a saddle. One under which a bond of the slab has parted counts apart, as reacted. Reactions, alloying and defects weren't searched for. But for their difference, the energies are of the lower of flat and heaped, and a positive binding is a gain.", "known_errors": "This method missed our own marks against measurements. In r²SCAN+rVV10, dimers' binding on metals had a median error of 47% (0.09 eV; always guessing the measured median gives 34%), too strong in 6 of 14, with the right sign in 10 of 11 changes over 0.1 eV. Lone atoms' binding, nearly all on metals, had a median error of 26% (0.53 eV; always guessing the measured median gives 15%), too strong in 21 of 26, with the right sign in 48 of 62 changes over 0.1 eV. Whether the flat cluster of six is the lower gave the observed wetting in 50 of 59 pairs, and wrongly said 'wets' in 9 and 'does not wet' in 0, while guessing that metals alone are wetted gets 50. No nitride, silica or passivated face was among these. A search of twice the effort from another seed, on 25 random pairs of this sort, ended over 0.1 eV lower for 8 of 129 structures and as much higher for 1 (by at most 1.2 eV, or 11% of that one's binding against free atoms). It found 6 forms that the first hadn't, and missed 3. With a denser mesh (and a metal one layer thicker) or a wider sheet, the binding per atom of 12 clusters of four against free atoms moved by at most 0.09 eV (2%). Heaped less flat moved by at most 0.11 eV (10% of its mean size), but for one case whose new search missed the lowest heap, by 2.0 eV.", "doubts": ["Some of these results are doubtful; see the notes after them."], "energies_eV": {"binding per atom, against lone adatoms": {"r²SCAN+rVV10": 1.43, "RPBE": 1.6, "PBEsol": 1.85}, "binding of the last atom, against a lone adatom": {"r²SCAN+rVV10": 2.86, "RPBE": 3.2, "PBEsol": 3.71}, "energy per atom over the bulk metal": {"r²SCAN+rVV10": 2.77, "RPBE": 2.64, "PBEsol": 2.76}, "binding per atom, against free atoms": {"r²SCAN+rVV10": 3.99, "RPBE": 3.75, "PBEsol": 4.95}}, "agreement_on_the_sign": {"binding per atom, against lone adatoms": "all 3 methods agree"}, "forms_not_found": {"heaped": "Of the heaped structures that r²SCAN+rVV10 followed, 1 became flat."}, "structures_in_r²SCAN+rVV10": {"surface_cell_ang": [[11.53, 0.0], [5.77, 9.99]], "flat": {"shape": "a line", "raised_atoms": 0, "distances_between_neighbours_ang": [2.08], "each_atom's_nearest_in_the_slab_ang": ["Ag 2.76, Ag 2.83, Ag 2.83", "Ag 2.76, Ag 2.83, Ag 2.84"], "heights_over_the_clean_slab's_highest_atom_but_H_ang": [2.16, 2.17], "largest_move_of_a_slab_atom_but_H_ang": 0.17, "bader_charge_e": 0.84, "atoms'_Hirshfeld_moments_muB": [0.2, 0.2], "moment_of_the_cell_muB": 0.5, "work_function_eV": 3.67, "binding_within_the_cluster_lifted_off_and_frozen_eV": 3.6, "binding_of_that_frozen_cluster_to_the_slab_eV": 4.38, "distance_to_its_periodic_image_ang": 9.8, "atoms_from_its_middle_ang": ["Nb 0.00 1.04 -0.01", "Nb 0.00 -1.04 0.01"], "nearest_slab_atoms_ang": ["Ag 0.00 2.64 -2.26", "Ag 0.00 -2.63 -2.25", "Ag 1.50 -0.01 -2.17", "Ag -1.50 0.00 -2.17"]}}, "lone_adatom": {"binding_against_the_free_atom_eV": {"r²SCAN+rVV10": 2.56, "RPBE": 2.15, "PBEsol": 3.09}, "in_r²SCAN+rVV10": {"each_atom's_nearest_in_the_slab_ang": ["Ag 2.78, Ag 2.78, Ag 2.78"], "heights_over_the_clean_slab's_highest_atom_but_H_ang": [2.13], "largest_move_of_a_slab_atom_but_H_ang": 0.08, "bader_charge_e": 0.55, "atoms'_Hirshfeld_moments_muB": [3.5], "moment_of_the_cell_muB": 4.3, "work_function_eV": 3.85}}, "free_atom's_unpaired_electrons": {"r²SCAN+rVV10": 5.0, "RPBE": 5.0, "PBEsol": 5.0}, "bulk_metal_cohesive_energy_eV": {"r²SCAN+rVV10": 6.76, "RPBE": 6.39, "PBEsol": 7.7}, "clean_slab_in_r²SCAN+rVV10": {"work_function_eV": 4.53}, "notes_on_the_results": {"doubts": ["The program questioned the state or energy of the free atom in PBEsol (fractionally_occupied_shell)."]}, "run_times": ["search for a cluster's structures on the learned potential PET-MAD-S v1.6.0, 2 runs (65 to 66 atoms): 223 to 355 s each on 8 vCPUs (AMD EPYC).", "search for a cluster's structures on the learned potential PET-OMat-S v1.0.0, 2 runs (65 to 66 atoms): 55 to 259 s each on 8 vCPUs (AMD EPYC).", "r²SCAN+rVV10 points of a first look at a cluster (first steps chosen on PET-MAD-S v1.6.0, corrected to them), in the DFT code, 4 runs (65 to 66 atoms): 18 to 21 s each on one H100.", "r²SCAN+rVV10 points of a first look at a cluster (first steps chosen on PET-OMat-S v1.0.0, corrected to them), in the DFT code, 5 runs (65 to 66 atoms): 16 s each on one H100.", "r²SCAN+rVV10 points that relax a cluster (first steps chosen on PET-MAD-S v1.6.0, corrected to them), in the DFT code, 2 runs (66 atoms): 21 to 24 s each on one H100.", "r²SCAN+rVV10 points that relax a cluster (first steps chosen on PET-OMat-S v1.0.0, corrected to them), in the DFT code, 2 runs (66 atoms): 28 to 31 s each on one H100.", "r²SCAN+rVV10 points that relax a cluster, with the search for lower states (first steps chosen on PET-MAD-S v1.6.0, corrected to them), in the DFT code, 2 runs (65 to 66 atoms): 68 to 103 s each on one H100.", "RPBE points that relax a cluster, with the search for lower states (first steps chosen on PET-MAD-S v1.6.0, corrected to them), in the DFT code (66 atoms): 43 s on one H100.", "PBEsol points that relax a cluster, with the search for lower states (first steps chosen on PET-MAD-S v1.6.0, corrected to them), in the DFT code (66 atoms): 38 s on one H100.", "r²SCAN+rVV10 single points of a cluster lifted off its slab, with the search for lower states, in the DFT code (2 atoms): 12 s on one H100.", "r²SCAN+rVV10 relaxation of a bulk metal in the DFT code, 2 runs (1 atoms): 8 to 10 s each on 8 vCPUs (AMD EPYC).", "r²SCAN+rVV10 relaxation of a clean slab (64 atoms): 332 s on 16 vCPUs (AMD EPYC).", "test of whether clusters break a slab's bonds, on the learned potential PET-MAD-S v1.6.0 (68 atoms): 130 s on 4 vCPUs (AMD EPYC).", "test of whether clusters break a slab's bonds, on the learned potential PET-OMat-S v1.0.0 (68 atoms): 85 s on 4 vCPUs (AMD EPYC).", "r²SCAN+rVV10 points that relax a cluster, with the search for lower states (first steps chosen on PET-OMat-S v1.0.0, corrected to them), in the DFT code (65 atoms): 76 s on one H100.", "RPBE relaxation of a bulk metal in the DFT code, 2 runs (1 atoms): 8 s each on 8 vCPUs (AMD EPYC).", "RPBE relaxation of a clean slab, 2 runs (64 atoms): 20 to 197 s each on 16 vCPUs (AMD EPYC).", "RPBE points that relax a cluster, with the search for lower states (first steps chosen on PET-OMat-S v1.0.0, corrected to them), in the DFT code (65 atoms): 27 s on one H100.", "PBEsol relaxation of a bulk metal in the DFT code, 2 runs (1 atoms): 8 s each on 8 vCPUs (AMD EPYC).", "PBEsol relaxation of a clean slab, 2 runs (64 atoms): 19 to 202 s each on 16 vCPUs (AMD EPYC).", "PBEsol points that relax a cluster, with the search for lower states (first steps chosen on PET-OMat-S v1.0.0, corrected to them), in the DFT code (65 atoms): 25 s on one H100.", "r²SCAN+rVV10 single point of a clean slab, with the search for lower states, in the DFT code (64 atoms): 331 s on 16 vCPUs (AMD EPYC).", "r²SCAN+rVV10 states of a free atom in the DFT code (1 atoms): 89 s on 8 vCPUs (AMD EPYC).", "RPBE single point of a clean slab, with the search for lower states, in the DFT code (64 atoms): 211 s on 16 vCPUs (AMD EPYC).", "RPBE states of a free atom in the DFT code (1 atoms): 17 s on 8 vCPUs (AMD EPYC).", "PBEsol single point of a clean slab, with the search for lower states, in the DFT code (64 atoms): 175 s on 16 vCPUs (AMD EPYC).", "PBEsol states of a free atom in the DFT code (1 atoms): 28 s on 8 vCPUs (AMD EPYC)."]}